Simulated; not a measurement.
{"formula": "VIr3In2", "space_group": "P4/mmm", "property": "magnetocrystalline anisotropy and orbital moments", "method": {"name": "r²SCAN with spin–orbit coupling, in the projected form, by second variation, summed by tetrahedra", "program": "dft", "known_error": "On 20 ferromagnetic metals in our tests, given their measured structures and orders, it had the measured easy direction for 16 and the anisotropy constant within a factor of two for 10, but another order can reverse its sign. r²SCAN has no unique form for spins that can tilt. On 60 random magnets with small cells, in the DFT code but with smearing, older PAW data and coarser k-meshes, the spin–orbit part in its multicollinear form, which we trust less, differed from the projected form's by a median of 21%, and had the other sign for 6. In the projected form, second variation came within 10% of self-consistent runs for 56 of the 58 of those that had both."}, "notes": ["With so heavy an element, second variation can be a third off a self-consistent result.", "The anisotropy is for 0 K, and includes the dipolar energy. We haven't tested the orbital moments against measurements.", "An element's sites are numbered as they come in the structure.", "The remaining notes are on the crystal's structure and ground state.", "r²SCAN can give a metal moments that are too large, or that the real one lacks, and can choose the wrong order."], "caution": "The crystal's structure or ground state is in some doubt; see the notes after the results.", "structure": {"cell": {"a": 2.938, "c": 10.974}, "sites": [["V", "1a", 0, 0, 0], ["Ir", "1d", 0.5, 0.5, 0.5], ["Ir", "2h", 0.5, 0.5, 0.1447], ["In", "2g", 0, 0, 0.328]], "relaxed_in": "r²SCAN", "starting_structure": "a guess, made by putting other elements into a known structure and scaling its cell"}, "values": {"anisotropy_constant_MJ_per_m3": 2.09, "anisotropy_energy_meV_per_magnetic_atom": 1.2, "easy_axis": "c", "direction_is_clear_of_the_k_point_error": true, "orbital_moments_μB": {"spins along c": {"V": 0.066, "Ir2": 0.013}, "spins along a": {"V": 0.036, "Ir2": 0.027}}}, "ground_state": {"method": "r²SCAN", "program": "dft", "energy_above_hull_meV_per_atom": 138, "magnetic_order": "antiferromagnetic", "kind_of_order_is_decided_in_this_method": false}, "notes_on_the_results": {"notes": ["In the calculated order, spins are parallel out to 10.59 Å, and opposed in all of the V–V pairs at 10.97 Å and in all at 11.36 Å. The real crystal's pattern can be another.", "Spin–orbit coupling is added to the collinear state by second variation. In r²SCAN the spin moments within atomic spheres are V ±0.88 μB.", "The easy axis is c. Spins at right angles to it, along a, cost 1.24 meV per magnetic atom more, so K = 2.09 MJ/m³, to within about 0.05 from the k-points and how they are summed.", "In meV per magnetic atom, the energy along a less that along c is made of +1.22 from spin–orbit coupling in second variation with smearing, +0.03 from removing the smearing and −0.01 from the dipolar fields between the atoms (without a sample's shape). Half the change in each element's spin–orbit energy is V −0.11, Ir +1.44, In +0.00. That splits what two elements cause together equally between them, and would add up to the first part if second order were exact.", "Orbital moments are means over a site's atoms, projected on orthogonalised (Löwdin) atomic orbitals, in second variation, and positive where parallel to the atom's spin.", "The dipolar part is summed over the spin density of the run without spin–orbit coupling. It leaves out each atom's field on itself, taking an atom to be all the points that lie nearest to it.", "In its projected form, r²SCAN sees the spin density only along the direction that is being tested, so a tilt of the spins away from that direction has no exchange field.", "The finest k-mesh has 5,292 points. The directions' energies are summed on it by tetrahedra, which have no smearing but converge more slowly with the k-mesh. The density, the spin and orbital moments and the elements' shares have a Gaussian smearing of 0.1 eV. The PAW data and the cutoff, of 627 eV, are the defaults of the DFT code.", "The remaining notes are on the crystal's structure and ground state.", "The crystal's relaxation moved far from the starting structure.", "The magnetic order is undecided, since the lowest states are too close to rank with confidence."]}, "run_times": {"this_property": ["r²SCAN single point (12 atoms, 196 k-points, spin-polarised): 23 s on 4 vCPUs (Intel Xeon).", "NumPy and SciPy, dipolar sum over the spin density: 7 s on 4 vCPUs (Intel Xeon).", "r²SCAN single point with force-theorem magnetic anisotropy, continued from the converged state, 3 runs (12 atoms, 196 k-points, spin-polarised): from 73 s to 8.7 min (5,292-point k-mesh for the non-self-consistent bands) on 4 vCPUs (Intel Xeon), summing to 14 min.", "Together these used 56 vCPU-minutes."]}}